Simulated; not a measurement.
{"material": "amorphous As₄₁Ge₁₀Se₄₉", "family": "chalcogenide glasses", "design": {"Ge": 10, "As": 41, "Sb": 0, "Si": 0, "Ga": 0, "chalcogens": {"Se": 100}}, "nominal_atomic_percent": {"As": 41, "Ge": 10, "Se": 49.0}, "method": "One small cell of this glass, which a learned potential quenched from the melt. r²SCAN-D3 in the DFT code relaxed the atoms without spin, in a cell whose volume the potential had set, and HSE06 was run on the result. A gap lies between a cell's highest filled and lowest empty levels at Γ. The gap without tail states leaves about four orbitals per hundred atoms out of each band. The formation energy is from the elements' crystals, with no correction. The quench is many orders of magnitude faster than any real melt's, and the glass has no hydrogen or pores, so a deposited film may be denser or lighter. This composition may crystallise or unmix when it is really melted. In tests r²SCAN-D3 lowered the potential's resting cells by 20 to 75 meV/atom, so the potential's structures are approximate.", "check_against_measurements": "None of these values has been checked against measurements.", "atoms_in_the_cell": {"As": 32, "Ge": 8, "Se": 39}, "shows_crystalline_order": false, "formation_energy_ev_per_atom": -0.044, "r2scan_gap_ev": 0.974, "r2scan_gap_without_tail_states_ev": 1.568, "hse06_gap_ev": 1.38, "hse06_gap_without_tail_states_ev": 2.036, "relaxation": {"converged": true, "steps": 14, "energy_change_ev": -1.36, "largest_force_left_ev_per_angstrom": 0.05}, "structure_from_the_learned_potential": {"cubic_cell_side_angstrom": 13.339, "positions_angstrom": {"As": [[2.513, 10.914, 9.945], [11.243, 9.822, 4.608], [2.129, 11.586, 1.85], [11.77, 7.724, 5.901], [9.038, 12.97, 10.655], [8.428, 3.014, 5.792], [6.422, 6.08, 12.894], [13.055, 1.389, 3.04], [2.303, 2.592, 10.678], [7.853, 2.758, 12.028], [8.089, 0.638, 6.566], [10.436, 1.235, 0.491], [12.288, 2.192, 6.744], [4.529, 7.186, 11.726], [6.363, 2.71, 4.428], [5.761, 4.041, 11.659], [2.751, 5.808, 12.882], [1.166, 0.497, 9.821], [10.158, 10.789, 0.138], [2.104, 0.694, 2.56], [3.534, 9.174, 12.928], [4.737, 9.074, 1.757], [11.928, 8.08, 11.901], [6.981, 10.098, 12.037], [2.43, 2.815, 5.195], [12.965, 9.179, 2.915], [5.046, 5.846, 4.765], [8.172, 12.147, 12.849], [7.534, 2.785, 2.195], [0.744, 5.752, 9.989], [0.624, 5.095, 7.555], [0.316, 10.188, 8.849]], "Ge": [[4.577, 2.988, 0.194], [11.096, 12.217, 7.575], [8.516, 6.314, 11.555], [6.871, 7.903, 7.923], [9.976, 10.08, 8.694], [6.068, 5.739, 7.026], [8.331, 7.822, 4.681], [3.548, 7.778, 7.587]], "Se": [[9.975, 12.89, 5.536], [5.888, 1.311, 1.234], [0.167, 3.665, 11.043], [4.074, 8.007, 5.246], [1.304, 12.193, 11.594], [10.02, 7.277, 13.145], [7.001, 9.202, 0.973], [9.444, 4.194, 10.926], [1.358, 2.683, 7.491], [7.275, 3.817, 7.734], [4.984, 11.321, 11.895], [6.87, 6.49, 3.347], [3.994, 5.529, 8.238], [11.026, 10.266, 11.152], [3.101, 12.898, 8.735], [11.723, 12.524, 0.617], [4.483, 11.397, 2.375], [9.563, 9.087, 3.09], [1.735, 7.709, 0.563], [0.452, 3.486, 4.014], [6.441, 0.341, 4.827], [11.681, 4.359, 7.548], [3.831, 4.817, 1.514], [1.349, 10.583, 3.887], [2.687, 1.718, 12.874], [11.373, 1.03, 8.658], [13.214, 7.069, 4.071], [1.233, 8.306, 7.634], [2.415, 0.42, 4.92], [9.843, 6.285, 5.625], [7.677, 9.436, 6.27], [5.025, 9.179, 8.811], [7.243, 1.194, 10.299], [12.416, 2.523, 1.023], [9.272, 1.165, 2.635], [11.849, 6.735, 9.902], [8.67, 7.58, 9.459], [13.317, 11.593, 6.925], [7.984, 11.394, 9.168]]}}, "structure_relaxed_by_dft": {"cubic_cell_side_angstrom": 13.339, "positions_angstrom": {"As": [[2.677, 11.023, 9.776], [11.186, 9.794, 4.587], [2.037, 11.792, 1.945], [11.876, 7.544, 5.519], [8.888, 12.914, 10.794], [8.611, 3.002, 6.211], [6.36, 6.069, 12.906], [13.145, 1.383, 3.068], [2.404, 2.648, 10.832], [7.753, 2.711, 12.157], [8.157, 0.609, 6.799], [10.601, 1.244, 0.465], [12.076, 2.248, 6.924], [4.543, 7.188, 11.614], [6.793, 2.794, 4.519], [5.711, 4.007, 11.665], [2.773, 5.752, 12.8], [1.291, 0.613, 9.837], [10.361, 10.734, 13.336], [2.223, 0.86, 2.64], [3.643, 9.313, 12.539], [4.432, 9.111, 1.549], [11.936, 8.058, 12.041], [7.159, 9.927, 12.19], [2.316, 2.929, 5.356], [12.887, 9.401, 2.803], [5.03, 5.666, 4.711], [8.268, 11.974, 13.022], [7.823, 2.851, 2.25], [0.836, 5.749, 10.07], [0.521, 5.168, 7.576], [0.476, 10.209, 8.788]], "Ge": [[4.61, 3.111, 0.333], [11.111, 12.317, 7.857], [8.339, 6.245, 11.398], [6.83, 7.728, 7.837], [10.083, 10.145, 8.776], [5.94, 5.552, 7.013], [8.388, 7.744, 4.467], [3.509, 7.77, 7.364]], "Se": [[10.053, 12.884, 5.748], [5.842, 1.538, 1.629], [0.204, 3.671, 11.088], [3.945, 7.805, 5.035], [1.426, 12.164, 11.494], [9.81, 7.37, 12.95], [6.767, 9.06, 1.139], [9.364, 4.118, 11.034], [1.199, 2.765, 7.6], [7.007, 3.65, 7.923], [5.138, 11.094, 11.883], [6.823, 6.363, 3.291], [3.818, 5.51, 8.137], [11.32, 10.379, 11.054], [3.224, 13.089, 8.663], [11.794, 12.508, 0.739], [4.388, 11.431, 2.23], [9.446, 9.277, 3.012], [1.187, 7.248, 0.208], [0.445, 3.536, 3.997], [6.598, 0.443, 4.947], [11.539, 4.471, 7.636], [3.772, 4.953, 1.575], [1.153, 10.805, 3.942], [2.929, 1.604, 12.898], [11.192, 1.234, 8.853], [13.227, 7.133, 3.537], [1.211, 8.361, 7.359], [2.422, 0.566, 5.038], [9.947, 6.157, 5.191], [7.62, 9.212, 6.159], [5.008, 9.079, 8.653], [7.017, 1.072, 10.543], [12.539, 2.526, 1.028], [9.386, 1.069, 2.552], [11.966, 6.722, 10.043], [8.672, 7.481, 9.334], [0.038, 11.858, 7.126], [7.962, 11.282, 9.318]]}}, "run_times": ["a learned potential's quench at 0.5 K/ps in LAMMPS, 4 melts to a run, 4 runs (400 atoms): 5,390 to 6,005 s each on 4 vCPUs (AMD EPYC).", "a learned potential's quench of 6 small cells in LAMMPS (78 atoms): 207 s on 4 vCPUs (AMD EPYC).", "r²SCAN-D3 relaxation, 6 runs (78 to 82 atoms): 76 to 284 s each on 16 vCPUs (AMD EPYC).", "r²SCAN-D3 single point, 6 runs (78 to 82 atoms): 10 to 14 s each on 16 vCPUs (AMD EPYC, Intel Xeon).", "HSE06 single point, 6 runs (78 to 82 atoms): 26 to 61 s each on 16 vCPUs (AMD EPYC, Intel Xeon)."]}